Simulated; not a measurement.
{"formula": "Sc2MnSn2", "space_group": "C2/m", "property": "Bader charges", "method": {"name": "r²SCAN, with Bader's analysis of the density", "program": "our DFT code", "known_error": "In our tests on over 100 crystals, our DFT code's and VASP's mean charges of an element differed by 0.01 e in the median, and by about 0.3 e at most, in perchlorates, where our DFT code's match a calculation with all the electrons."}, "notes": ["Sites are numbered by element in the order of the structure's list, and are given only where an element's atoms differ by 0.05 e or more.", "A Bader charge is not an oxidation state: in a salt it's usually smaller, and in an alloy it also counts how the atoms share the space.", "Our own script averages the atoms' charges, and gives any maximum of the density on a bond between two like atoms of a non-metal or metalloid to those atoms.", "Electrons between the atoms, as in an electride, count as an atom's unless the density has a maximum there.", "The values leave out spin–orbit coupling.", "The remaining notes are on the crystal's structure and ground state.", "r²SCAN can give a metal moments that are too large, or that the real one lacks, and can choose the wrong order."], "values": {"mean_charges_e": {"Sc": 1.46, "Mn": -0.08, "Sn": -1.42}, "charges_of_unlike_sites_e": {"Sn1": -1.29, "Sn2": -1.56}, "mean_basin_volumes_Å3": {"Sc": 13.4, "Mn": 18.6, "Sn": 32.4}}, "structure": {"cell": {"a": 10.898, "b": 4.382, "c": 10.277, "beta": 116.11}, "sites": [["Sc", "4i", 0.0016, 0, 0.1707], ["Sc", "4i", 0.1766, 0, 0.6085], ["Mn", "4i", 0.2896, 0, 0.1571], ["Sn", "4i", 0.3532, 0, 0.9259], ["Sn", "4i", 0.4581, 0, 0.6152]], "relaxed_in": "r²SCAN", "starting_structure": "a guess, made by putting other elements into a known structure and scaling its cell"}, "ground_state": {"method": "r²SCAN", "program": "our DFT code", "energy_above_hull_meV_per_atom": 60, "magnetic_order": "antiferromagnetic"}, "run_times": {"this_property": ["Our DFT code, r²SCAN single point with Bader charges (10 atoms, 480 k-points, spin-polarised): 85 s on 16 vCPUs (AMD EPYC)."]}}